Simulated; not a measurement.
{"material": "Pm-3m ScPd₃(100) on F-43m CdSe(100)", "family": "metals on semiconductors and insulators", "design": {"substrate": "CdSe F-43m", "film": "ScPd3", "fit": 1}, "method": "One abrupt interface between two stoichiometric slabs in vacuum, at 0 K, with the film strained to the substrate. Indices are on the axes of each space group's standard setting. Each crystal was relaxed beforehand in r²SCAN+rVV10 in VASP. The learned potential PET-MAD ranked its faces and endings, and with D3 chose the arrangement, and but for magnetic metals and some other magnets set the film's thinning and inner displacements and each slab's far face, which DFT holds as they are. r²SCAN+rVV10 in our DFT code (PAW, 480 eV, dipole correction) relaxed up to 6 Å on each side of the interface, and the same atoms of each slab alone, for up to three pairs of endings. The values are those of the pair with the highest work of separation less the cost of its two cuts, which is the potential's less what the bare slabs gain in DFT. Band edges are those of the unstrained bulk crystals in HSE06, plus any spin–orbit shift from r²SCAN in VASP, lined up by the atoms' potentials in each slab's middle, and followed to the interface along any field there.", "check_against_measurements": {"summary": "The barriers were compared with published measurements on 249 pairs, whatever face was measured and with a pair's two barriers related by its measured gap, and were 0.45 eV off for electrons and 0.53 for holes (root mean square), with the largest misses on wide gaps. Their differences between two substrates under one metal beat predicting none, though for electrons only narrowly without the gaps of over 5 eV, but those between two metals on one substrate didn't: they were 0.44 eV off against 0.38, though 70% of those measured at 0.2 eV or more had the right sign. The works were compared with those of 62 pairs, mostly from liquid drops on ceramics or glass and then raised by 28% (the median by which the solid metals' calculated surface energies exceed their liquids' measured surface tensions), and were 0.76 J/m² too high on average, most of all on nitrides, SiC and diamond, and their differences were worse than predicting none (1.04 against 0.54 J/m²). The dipole is unchecked. Where two metals' barriers were calculated to differ by 0.65 eV or more, the measured difference was typically a third of that, so a ranking of metals is the calculation's, and may not hold in real contacts. The 25 electron barriers that were calculated at 0.6 eV or less, with 1.5 eV or more for holes, were 0.5 eV too low on average. About a fifth of the library was added after this comparison: most of its magnets, ordered alloys and semimetals, every crystal of over 24 atoms, and those with Pr, Nd or a noble gas. Eleven electron barriers with those metals, seven of them Cr's, were then 0.77 eV off, or 0.43 without Cr on BN, which was 2.2 eV too low. Three more were stopped unfinished.", "properties": {"electron barrier": {"bar": "missed, with an error in a change of substrate of 0.63 eV, against a bar of 0.40 and 1.31 for predicting no change", "least_change_taken_as_resolved": "0.65 eV"}, "hole barrier": {"bar": "missed, with an error in a change of substrate of 0.80 eV, against a bar of 0.40 and 1.71 for predicting no change", "least_change_taken_as_resolved": "0.8 eV"}}, "failed": {"a barrier's change between two metals on one substrate": "an error of 0.44 eV, against a bar of 0.40 and 0.38 for predicting no change", "work of separation": "an error in a change of 1.04 J/m², against a bar of 0.45 and 0.54 for predicting no change"}}, "known_limit": "Against measurements of liquid metals on crystals with a gap, this method's works of separation did worse than predicting no change. They are those of ideal, clean faces, and can be many times the measured ones, above all on diamond, SiC and nitrides. Our DFT code often warns that a k-mesh, which is shifted off Γ, lacks the crystal's symmetry. For 107 bulk crystals with that warning, the HSE06 gaps were within 0.1 eV of VASP's. Its effect on the slabs is untested.", "warnings": ["Nothing tests how far the two crystals would react in time, or whether this interface could be grown. Other faces, endings or oxygen contents can give very different values."], "caution": "Some of these results are doubtful; see the notes after them.", "substrate": {"formula": "CdSe", "space_group": "F-43m", "lattice_lengths_A": [6.111, 6.111, 6.111], "face": "(100)", "cells_in_the_ending": 2, "outer_planes_before_relaxing": "Se, Cd₂ at 1.5 Å", "on_the_relaxed_bare_face": "each element's outermost atom lies at a depth of 0.0 Å for Se and 1.9 Å for Cd", "hse06_gap_eV": 1.39, "r2scan_rvv10_gap_without_spin_orbit_coupling_eV": 1.01, "spin_orbit_coupling_included": true, "bare_ionisation_energy_eV": 7.09, "bare_electron_affinity_eV": 5.7}, "film": {"formula": "ScPd3", "space_group": "Pm-3m", "lattice_lengths_A": [3.966, 3.966, 3.966], "face": "(100)", "cells_in_the_ending": 1, "outer_planes_before_relaxing": "ScPd, Pd₂ at 2.0 Å", "on_the_relaxed_bare_face": "each element's outermost atom lies at a depth of 0.0 Å for Pd and 0.1 Å for Sc", "note": "The lattice lengths are the unstrained crystal's, and the bare levels the strained film's.", "bare_work_function_eV": 4.29}, "fit": "5 cells of ScPd₃(100) on 4 of CdSe(100), with [02-1] along [01-1], in 74.7 Å² and 124 atoms; the film is strained by −2.5% and −2.5% in the plane and +2.9% along its normal", "values": {"electron_barrier_eV": 0.44, "hole_barrier_eV": 0.95, "work_of_separation_J_per_m2": 2.05, "shortest_distance_across_A": 2.56, "interface_dipole_eV": -1.85}, "standard_errors": {}, "definitions": {"electron_barrier_eV": "The substrate's conduction edge less the Fermi level.", "hole_barrier_eV": "The Fermi level less the substrate's valence edge.", "work_of_separation_J_per_m2": "The energy to part the interface into two relaxed slabs, with the film still strained.", "shortest_distance_across_A": "The shortest distance between an atom of the substrate and one of the film.", "interface_dipole_eV": "How far joining raises the film's levels against the substrate's, from where a common vacuum level puts them."}, "search": ["the learned potential PET-MAD, with D3's dispersion, relaxed 32 placings of 4 pairs of endings, and has a work of separation of 2.12 J/m² for this one", "CdSe(100) is made neutral by a partly filled outer plane, and ends, before relaxing and in 2 cells of its face, in Se, Cd₂ at 1.5 Å", "ScPd₃ ends, before relaxing and in one cell of its face, in ScPd, Pd₂ at 2.0 Å"], "other_endings": ["in the same DFT with ScPd₃ ending in Pd₂, ScPd at 2.0 Å, which ranks 0.15 J/m² behind: electron barrier 0.52 eV, hole barrier 0.87 eV, dipole −1.43 eV and work of separation 1.91 J/m², with a bare work function of 4.79 eV for ScPd₃ and Pd–Se nearest across (its joined cell's furthest atom, of Se, moved 0.90 Å)", "in the same DFT with CdSe ending in Cd, Se₂ at 1.5 Å, which ranks 0.35 J/m² behind: electron barrier −0.43 eV, hole barrier 1.82 eV, dipole +0.28 eV and work of separation 1.42 J/m², with a bare ionisation energy of 5.83 eV for CdSe and Pd–Se nearest across (its joined cell's furthest atom, of Cd, moved 1.77 Å; less sure, for charge in r²SCAN's own bands, a negative barrier, a rearranged joined cell and a rearranged bare slab)"], "bonding": "shortest distance across 2.56 Å (Pd–Se, the film's atom first); contacts within 1.17 times their covalent radii and 0.7 Å of both atoms' shortest: Pd–Se 5.4 per nm² at 2.56–2.62 Å, Sc–Se 5.4 per nm² at 2.64–2.76 Å, Pd–Cd 8.0 per nm² at 2.75–3.28 Å, Sc–Cd 6.7 per nm² at 3.07–3.24 Å", "structure": {"cell_A": [[0.0, 8.642, 0.0], [-8.642, 0.0, 0.0], [0.0, 0.0, 50.4]], "symbols": "Se Cd Cd Se Se Cd Cd Se Se Cd Cd Se Se Cd Cd Se Se Cd Cd Se Se Cd Cd Se Se Cd Cd Se Se Cd Cd Se Se Cd Cd Se Se Cd Cd Se Se Cd Cd Se Se Cd Cd Se Se Cd Cd Se Se Cd Cd Se Se Cd Cd Se Se Cd Cd Se Pd Pd Sc Pd Pd Pd Sc Pd Pd Pd Sc Pd Pd Pd Sc Pd Pd Pd Sc Pd Pd Pd Sc Pd Pd Pd Sc Pd Pd Pd Sc Pd Pd Pd Sc Pd Pd Pd Sc Pd Pd Pd Sc Pd Pd Pd Sc Pd Pd Pd Sc Pd Pd Pd Sc Pd Pd Pd Sc Pd", "substrate_atoms": 64, "positions_from_the_learned_potential_A": [[-6.5, 4.31, 7.35], [-2.17, 7.0, 9.24], [-2.16, 1.64, 9.23], [-0.01, 2.16, 10.69], [-0.0, 6.48, 10.68], [-4.3, 4.32, 12.23], [-0.02, 4.33, 12.23], [-6.48, 4.32, 13.75], [-2.16, 4.32, 13.75], [-6.48, 2.16, 15.28], [-2.16, 2.16, 15.28], [-0.0, 2.16, 16.81], [0.0, 6.48, 16.81], [-0.0, 0.0, 18.34], [0.0, 4.32, 18.34], [-6.48, 4.32, 19.86], [-2.16, 4.32, 19.86], [-2.16, 6.48, 21.39], [-2.16, 2.16, 21.39], [0.0, 2.16, 22.92], [0.0, 6.48, 22.92], [-0.0, 0.0, 24.45], [0.0, 4.32, 24.45], [-6.48, 4.32, 25.97], [-2.16, 4.32, 25.97], [-6.46, 2.13, 27.5], [-6.5, 6.52, 27.47], [-0.04, 1.99, 28.97], [-8.58, 6.28, 29.06], [-0.62, 8.44, 30.45], [-8.05, 4.0, 30.54], [-2.19, 4.6, 31.26], [-2.18, 8.63, 7.35], [-6.49, 2.68, 9.24], [-6.48, 5.97, 9.23], [-4.33, 6.48, 10.69], [-4.32, 2.16, 10.68], [-8.62, 0.0, 12.23], [-4.34, 0.01, 12.23], [-2.16, 0.0, 13.75], [-6.48, 8.64, 13.75], [-2.16, 6.48, 15.28], [-6.48, 6.48, 15.28], [-4.32, 6.48, 16.81], [-4.32, 2.16, 16.81], [-4.32, 4.32, 18.34], [-4.32, 0.0, 18.34], [-2.16, 0.0, 19.86], [-6.48, 0.0, 19.86], [-6.48, 2.16, 21.39], [-6.48, 6.48, 21.39], [-4.32, 6.48, 22.92], [-4.32, 2.16, 22.92], [-4.32, 4.32, 24.45], [-4.32, 0.0, 24.45], [-2.16, 0.0, 25.97], [-6.48, 0.0, 25.97], [-2.1, 6.44, 27.51], [-2.22, 2.2, 27.49], [-4.31, 6.61, 28.96], [-4.34, 2.25, 29.07], [-5.05, 4.51, 30.4], [-3.57, 0.04, 30.54], [-6.42, 0.29, 31.25], [-2.06, 4.65, 43.05], [-2.93, 2.06, 43.05], [-3.79, 3.79, 41.12], [-1.2, 2.92, 41.05], [-2.06, 4.65, 39.04], [-2.93, 2.06, 39.04], [-3.79, 3.79, 37.06], [-1.21, 2.93, 37.02], [-2.06, 4.67, 35.01], [-2.93, 2.06, 34.99], [-3.82, 3.72, 33.13], [-1.13, 2.96, 32.96], [-7.25, 6.38, 43.05], [-8.11, 3.79, 43.05], [-0.33, 5.51, 41.12], [-6.38, 4.65, 41.05], [-7.25, 6.38, 39.04], [-8.11, 3.79, 39.04], [-0.33, 5.51, 37.06], [-6.38, 4.66, 37.02], [-7.23, 6.37, 34.96], [-8.11, 3.82, 34.99], [-0.35, 5.6, 33.03], [-6.43, 4.6, 32.82], [-0.34, 1.19, 43.05], [-1.2, 7.24, 43.05], [-2.06, 0.33, 41.12], [-8.11, 8.11, 41.05], [-0.33, 1.19, 39.04], [-1.2, 7.24, 39.04], [-2.06, 0.33, 37.06], [-8.12, 8.11, 37.01], [-0.32, 1.23, 34.99], [-1.18, 7.26, 34.98], [-2.03, 0.38, 33.12], [-8.13, 8.13, 33.0], [-5.52, 2.92, 43.05], [-6.38, 0.33, 43.05], [-7.25, 2.06, 41.12], [-4.65, 1.19, 41.05], [-5.52, 2.92, 39.04], [-6.38, 0.33, 39.04], [-7.25, 2.06, 37.06], [-4.64, 1.19, 37.02], [-5.55, 2.9, 35.0], [-6.38, 0.31, 35.02], [-7.23, 2.08, 33.03], [-4.63, 1.12, 32.99], [-3.79, 8.11, 43.05], [-4.65, 5.51, 43.05], [-5.52, 7.24, 41.12], [-2.93, 6.38, 41.05], [-3.79, 8.11, 39.04], [-4.65, 5.52, 39.04], [-5.52, 7.24, 37.05], [-2.93, 6.38, 37.01], [-3.8, 8.08, 34.98], [-4.66, 5.49, 34.96], [-5.51, 7.12, 32.96], [-2.95, 6.46, 32.92]], "relaxed_positions_A": [[-6.5, 4.31, 7.35], [-2.17, 7.0, 9.24], [-2.16, 1.64, 9.23], [-0.01, 2.16, 10.69], [-0.0, 6.48, 10.68], [-4.3, 4.32, 12.23], [-0.02, 4.33, 12.23], [-6.48, 4.32, 13.75], [-2.16, 4.32, 13.75], [-6.48, 2.16, 15.28], [-2.16, 2.16, 15.28], [0.0, 2.16, 16.81], [0.0, 6.48, 16.81], [0.0, 0.0, 18.34], [0.0, 4.32, 18.34], [-6.48, 4.32, 19.86], [-2.16, 4.32, 19.86], [-2.16, 6.48, 21.39], [-2.16, 2.16, 21.39], [0.0, 2.16, 22.92], [0.0, 6.48, 22.92], [0.0, 0.0, 24.45], [0.0, 4.32, 24.45], [-6.48, 4.32, 25.97], [-2.16, 4.32, 25.97], [-6.44, 2.12, 27.51], [-6.5, 6.52, 27.47], [-0.03, 1.99, 28.98], [-8.58, 6.26, 29.04], [-0.56, 8.41, 30.47], [-8.04, 3.99, 30.6], [-2.18, 4.59, 31.27], [-2.18, 8.63, 7.35], [-6.49, 2.68, 9.24], [-6.48, 5.97, 9.23], [-4.33, 6.48, 10.69], [-4.32, 2.16, 10.68], [-8.62, 0.0, 12.23], [-4.34, 0.01, 12.23], [-2.16, 0.0, 13.75], [-6.48, 8.64, 13.75], [-2.16, 6.48, 15.28], [-6.48, 6.48, 15.28], [-4.32, 6.48, 16.81], [-4.32, 2.16, 16.81], [-4.32, 4.32, 18.34], [-4.32, 0.0, 18.34], [-2.16, 0.0, 19.86], [-6.48, 0.0, 19.86], [-6.48, 2.16, 21.39], [-6.48, 6.48, 21.39], [-4.32, 6.48, 22.92], [-4.32, 2.16, 22.92], [-4.32, 4.32, 24.45], [-4.32, 0.0, 24.45], [-2.16, 0.0, 25.97], [-6.48, 0.0, 25.97], [-2.09, 6.45, 27.5], [-2.22, 2.2, 27.5], [-4.3, 6.62, 28.94], [-4.32, 2.26, 29.09], [-5.03, 4.56, 30.45], [-3.64, 0.02, 30.56], [-6.43, 0.29, 31.28], [-2.07, 4.65, 43.08], [-2.93, 2.06, 43.08], [-3.8, 3.79, 41.15], [-1.2, 2.92, 41.08], [-2.07, 4.65, 39.07], [-2.93, 2.06, 39.07], [-3.8, 3.8, 37.1], [-1.21, 2.93, 37.04], [-2.07, 4.67, 35.03], [-2.95, 2.06, 35.02], [-3.82, 3.76, 33.17], [-1.16, 2.93, 32.97], [-7.26, 6.38, 43.08], [-8.12, 3.79, 43.08], [-0.34, 5.51, 41.15], [-6.39, 4.65, 41.08], [-7.25, 6.38, 39.07], [-8.12, 3.79, 39.07], [-0.33, 5.52, 37.09], [-6.39, 4.65, 37.04], [-7.24, 6.37, 34.99], [-8.11, 3.81, 35.01], [-0.35, 5.55, 33.1], [-6.43, 4.6, 32.82], [-0.34, 1.19, 43.08], [-1.2, 7.24, 43.08], [-2.07, 0.33, 41.15], [-8.12, 8.11, 41.08], [-0.34, 1.19, 39.07], [-1.2, 7.24, 39.07], [-2.07, 0.33, 37.1], [-8.12, 8.11, 37.04], [-0.33, 1.23, 35.02], [-1.18, 7.26, 35.01], [-2.04, 0.38, 33.2], [-8.14, 8.12, 33.01], [-5.53, 2.92, 43.08], [-6.39, 0.33, 43.08], [-7.25, 2.06, 41.15], [-4.66, 1.2, 41.08], [-5.53, 2.92, 39.07], [-6.39, 0.33, 39.07], [-7.25, 2.06, 37.1], [-4.65, 1.19, 37.04], [-5.54, 2.91, 35.02], [-6.38, 0.31, 35.03], [-7.23, 2.09, 33.1], [-4.64, 1.12, 32.99], [-3.8, 8.11, 43.08], [-4.66, 5.51, 43.08], [-5.53, 7.24, 41.15], [-2.93, 6.38, 41.08], [-3.8, 8.11, 39.07], [-4.66, 5.52, 39.07], [-5.53, 7.24, 37.09], [-2.93, 6.39, 37.03], [-3.8, 8.07, 35.0], [-4.67, 5.5, 34.98], [-5.55, 7.11, 33.04], [-2.94, 6.47, 32.91]], "largest_force_eV_per_A": 0.033}, "notes_on_the_results": {"warnings": ["CdSe's bare levels, and so the dipole, are those of its partly filled plane, and may be far from a real surface's. So may the line-up, where the crystals hardly bond."]}, "run_times": ["structure search with the learned potential PET-MAD and D3 (124 atoms): 191 s on 16 vCPUs (AMD EPYC).", "r²SCAN+rVV10 potentials and edges of a bulk crystal in our DFT code (2 atoms): 6 s on 16 vCPUs (Intel Xeon).", "HSE06 band edges of a bulk crystal in our DFT code (2 atoms): 11 s on 16 vCPUs (Intel Xeon).", "r²SCAN+rVV10 relaxation of a slab in our DFT code, 7 runs (60 to 124 atoms): 62 to 579 s each on 16 vCPUs (AMD EPYC, Intel Xeon).", "r²SCAN+rVV10 single point of a slab in our DFT code (124 atoms): 514 s on 60 vCPUs (AMD EPYC).", "r²SCAN+rVV10 single point of a slab in our DFT code, 6 runs (60 to 124 atoms): 97 to 792 s each on 16 vCPUs (AMD EPYC, Intel Xeon).", "r²SCAN+rVV10 single point of a slab in our DFT code, with no result as it stopped with an error, 2 runs: 516 to 649 s each on 16 vCPUs (Intel Xeon)."]}